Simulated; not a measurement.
{"series": "Ordered monolayers: R = benzyl; bare AlN(10-10); 3.24 molecules per nm²", "what_changes": "the head", "about": "These values are gathered from the members' own records, and the series may have further members that aren't given here. A pair of members is compared in the methods that have both. The methods disagree on it if two put it in opposite orders, each by more than any stated margin, and it's otherwise too close to tell if one is within that margin. Signs are counted likewise. A percentage is null where the mean size is within the margin. Agreement between methods doesn't show that they're right.", "quantities": [{"quantity": "the energy of the equation, per molecule, in eV", "methods_and_checks": ["Plane-wave PAW DFT in VASP 6.6.1, at 0 K with no vibrations. rev-vdW-DF2 relaxed the structures, and r²SCAN+rVV10, optB88-vdW and BEEF-vdW are single points on those. These calculations missed our marks against measured monolayers, as their changes of work function are off by 69 to 87%, mostly too negative, and their energies are unchecked. A second, harder search of 55 random layers found a packing over 0.1 eV lower for 3 of them, by up to 0.3 eV (16%). It moved their changes of work function, which depend strongly on the packing, by about 0.14 eV (12%) on average, and by up to 1.6 eV."], "members": [{"member": "R–COOH → RCOO* + H*", "rev-vdW-DF2": -4.99, "r²SCAN+rVV10": -5.32, "optB88-vdW": -5.28, "BEEF-vdW": -4.68}, {"member": "R–PO(OH)₂ → RPO₃H* + H*", "note": "Protons moved as it relaxed. In each cell the molecules have given 2 to the face, where by the equation they give 1. The values are of the relaxed structure.", "rev-vdW-DF2": -6.91, "r²SCAN+rVV10": -7.35, "optB88-vdW": -7.25, "BEEF-vdW": -6.51}, {"member": "R–SH → RS* + H*", "rev-vdW-DF2": -3.4, "r²SCAN+rVV10": -3.58, "optB88-vdW": -3.57, "BEEF-vdW": -3.14}], "agreement": {"margin": 0.1, "all methods": {"on_each_member's_sign": {"agree": 3, "disagree": 0}, "on_each_pair's_order": {"agree": 3, "disagree": 0}}, "r²SCAN+rVV10 against rev-vdW-DF2": {"on_each_member's_sign": {"agree": 3, "disagree": 0}, "on_each_pair's_order": {"agree": 3, "disagree": 0}, "mean_difference": -0.317, "mean_absolute_difference_as_percent_of_the_mean_size": 6.2, "mean_absolute_difference_in_changes_between_members_as_percent_of_their_mean_size": 7.4}, "optB88-vdW against rev-vdW-DF2": {"on_each_member's_sign": {"agree": 3, "disagree": 0}, "on_each_pair's_order": {"agree": 3, "disagree": 0}, "mean_difference": -0.267, "mean_absolute_difference_as_percent_of_the_mean_size": 5.2, "mean_absolute_difference_in_changes_between_members_as_percent_of_their_mean_size": 4.8}, "BEEF-vdW against rev-vdW-DF2": {"on_each_member's_sign": {"agree": 3, "disagree": 0}, "on_each_pair's_order": {"agree": 3, "disagree": 0}, "mean_difference": 0.323, "mean_absolute_difference_as_percent_of_the_mean_size": 6.3, "mean_absolute_difference_in_changes_between_members_as_percent_of_their_mean_size": 4.0}}}, {"quantity": "the change of work function, in eV", "methods_and_checks": ["Plane-wave PAW DFT in VASP 6.6.1, at 0 K with no vibrations. rev-vdW-DF2 relaxed the structures, and r²SCAN+rVV10, optB88-vdW and BEEF-vdW are single points on those. These calculations missed our marks against measured monolayers, as their changes of work function are off by 69 to 87%, mostly too negative, and their energies are unchecked. A second, harder search of 55 random layers found a packing over 0.1 eV lower for 3 of them, by up to 0.3 eV (16%). It moved their changes of work function, which depend strongly on the packing, by about 0.14 eV (12%) on average, and by up to 1.6 eV."], "members": [{"member": "R–COOH → RCOO* + H*", "rev-vdW-DF2": -1.35, "r²SCAN+rVV10": -1.35, "optB88-vdW": -1.35, "BEEF-vdW": -1.25}, {"member": "R–PO(OH)₂ → RPO₃H* + H*", "note": "Protons moved as it relaxed. In each cell the molecules have given 2 to the face, where by the equation they give 1. The values are of the relaxed structure.", "rev-vdW-DF2": 0.93, "r²SCAN+rVV10": 1.06, "optB88-vdW": 0.95, "BEEF-vdW": 1.11}, {"member": "R–SH → RS* + H*", "rev-vdW-DF2": -0.74, "r²SCAN+rVV10": -0.7, "optB88-vdW": -0.73, "BEEF-vdW": -0.64}], "agreement": {"margin": 0.3, "all methods": {"on_each_member's_sign": {"agree": 3, "disagree": 0}, "on_each_pair's_order": {"agree": 3, "disagree": 0}}, "r²SCAN+rVV10 against rev-vdW-DF2": {"on_each_member's_sign": {"agree": 3, "disagree": 0}, "on_each_pair's_order": {"agree": 3, "disagree": 0}, "mean_difference": 0.0567, "mean_absolute_difference_as_percent_of_the_mean_size": 5.6, "mean_absolute_difference_in_changes_between_members_as_percent_of_their_mean_size": 5.7}, "optB88-vdW against rev-vdW-DF2": {"on_each_member's_sign": {"agree": 3, "disagree": 0}, "on_each_pair's_order": {"agree": 3, "disagree": 0}, "mean_difference": 0.01, "mean_absolute_difference_as_percent_of_the_mean_size": 1.0, "mean_absolute_difference_in_changes_between_members_as_percent_of_their_mean_size": 0.9}, "BEEF-vdW against rev-vdW-DF2": {"on_each_member's_sign": {"agree": 3, "disagree": 0}, "on_each_pair's_order": {"agree": 3, "disagree": 0}, "mean_difference": 0.127, "mean_absolute_difference_as_percent_of_the_mean_size": 12.6, "mean_absolute_difference_in_changes_between_members_as_percent_of_their_mean_size": 3.5}}}]}